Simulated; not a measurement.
{"formula": "VPd11", "space_group": "Cmmm", "property": "magnetocrystalline anisotropy and orbital moments", "method": {"name": "r²SCAN with spin–orbit coupling, in the projected form, by second variation, summed by tetrahedra", "program": "dft", "known_error": "On 20 ferromagnetic metals in our tests, given their measured structures and orders, it had the measured easy direction for 16 and the anisotropy constant within a factor of two for 10, but another order can reverse its sign. r²SCAN has no unique form for spins that can tilt. On 60 random magnets with small cells, in the DFT code but with smearing, older PAW data and coarser k-meshes, the spin–orbit part in its multicollinear form, which we trust less, differed from the projected form's by a median of 21%, and had the other sign for 6. In the projected form, second variation came within 10% of self-consistent runs for 56 of the 58 of those that had both."}, "notes": ["The anisotropy is for 0 K, and includes the dipolar energy. We haven't tested the orbital moments against measurements.", "An element's sites are numbered as they come in the structure."], "caution": "The crystal's structure or ground state is in some doubt; see the notes after the results.", "structure": {"cell": {"a": 3.862, "b": 11.693, "c": 7.816}, "sites": [["V", "2a", 0, 0, 0], ["Pd", "2d", 0, 0, 0.5], ["Pd", "4i", 0, 0.338, 0], ["Pd", "4j", 0, 0.3336, 0.5], ["Pd", "4l", 0, 0.5, 0.2405], ["Pd", "8n", 0, 0.1644, 0.2439]], "relaxed_in": "r²SCAN", "starting_structure": "a guess, made by putting other elements into another crystal's structure, and relaxing or resizing it with learned potentials"}, "values": {"anisotropy_constant_MJ_per_m3": 0.34, "anisotropy_energy_meV_per_magnetic_atom": 0.38, "easy_axis": "a", "hard_axis": "b", "direction_is_clear_of_the_k_point_error": true, "orbital_moments_μB": {"spins along a": {"V": 0.01, "Pd1": 0.009, "Pd2": 0.015, "Pd3": 0.012, "Pd4": 0.019, "Pd5": 0.017}, "spins along c": {"V": 0.013, "Pd1": 0.012, "Pd2": 0.013, "Pd3": 0.013, "Pd4": 0.016, "Pd5": 0.017}}}, "ground_state": {"method": "r²SCAN", "program": "dft", "energy_above_hull_meV_per_atom": 1, "magnetic_order": "ferrimagnetic", "kind_of_order_is_decided_in_this_method": false}, "notes_on_the_results": {"notes": ["Spin–orbit coupling is added to the collinear state by second variation. In r²SCAN the spin moments within atomic spheres are V −0.87, Pd1 0.08, Pd2 0.09, Pd3 0.10, Pd4 0.10, Pd5 0.12 μB.", "The easiest direction is a. Spins along c cost 0.379 meV per magnetic atom more, and along b, the hardest, 0.420. The barrier between the first two is K = 0.344 MJ/m³, to within about 0.079 from the k-points and how they are summed.", "In meV per magnetic atom, the energy along c less that along a is made of +0.365 from spin–orbit coupling in second variation with smearing, +0.011 from removing the smearing and +0.003 from the dipolar fields between the atoms (without a sample's shape). Half the change in each element's spin–orbit energy is V +0.017, Pd +0.315. That splits what two elements cause together equally between them, and would add up to the first part if second order were exact.", "Orbital moments are means over a site's atoms, projected on orthogonalised (Löwdin) atomic orbitals, in second variation, and positive where parallel to the atom's spin.", "The dipolar part is summed over the spin density of the run without spin–orbit coupling. It leaves out each atom's field on itself, taking an atom to be all the points that lie nearest to it.", "In its projected form, r²SCAN sees the spin density only along the direction that is being tested, so a tilt of the spins away from that direction has no exchange field.", "The finest k-mesh has 2,400 points. The directions' energies are summed on it by tetrahedra, which have no smearing but converge more slowly with the k-mesh. The density, the spin and orbital moments and the elements' shares have a Gaussian smearing of 0.1 eV. The PAW data and the cutoff, of 429 eV, are the defaults of the DFT code.", "The remaining notes are on the crystal's structure and ground state.", "The magnetic order is undecided, since the lowest states are too close to rank with confidence. DFT often gives a metal weak moments that the real one lacks, so this one's may not be real."]}, "run_times": {"this_property": ["r²SCAN single point (12 atoms, 300 k-points, spin-polarised): 54 s on 8 vCPUs (Intel Xeon).", "NumPy and SciPy, dipolar sum over the spin density: 7 s on 8 vCPUs (Intel Xeon).", "r²SCAN single point with force-theorem magnetic anisotropy, continued from the converged state (12 atoms, 300 k-points, 2,400-point k-mesh for the non-self-consistent bands, spin-polarised): 5.6 min on 8 vCPUs (Intel Xeon).", "Together these used 53 vCPU-minutes."]}}